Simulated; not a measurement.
{"formula": "AgPoF6", "space_group": "Fm-3m", "property": "electric field gradients and quadrupole couplings", "method": {"name": "r²SCAN", "program": "dft", "known_error": "In our tests on 74 crystals, 83 quadrupole couplings of various elements lay typically 10% from the measured ones, and within 25% four times in five, though small ones can be far off."}, "notes": ["The gradients are for atoms at rest. Vzz is the tensor's principal value of largest size.", "Spin–orbit coupling is left out, which can move the gradients at and beside Po. In our tests it moved some heavy elements' by next to nothing, and Bi's in Bi₂Se₃ by over half.", "The remaining notes are on the crystal's structure and ground state.", "Nearly all the compounds of Po from which the hull is built are copies of like elements' compounds, so a missing competing phase is likelier than usual."], "caution": "The crystal's structure or ground state is in some doubt; see the notes after the results.", "structure": {"cell": {"a": 8.678}, "sites": [["Ag", "4a", 0, 0, 0], ["Po", "4b", 0.5, 0.5, 0.5], ["F", "24e", 0.2579, 0, 0]], "relaxed_in": "r²SCAN", "starting_structure": "a guess, made by putting other elements into another crystal's structure, with its cell estimated from like compounds, by learned potentials and a fit to DFT's volumes"}, "values": {"sites": {"Ag": {"Vzz_1e21_V_per_m2": 0.0}, "Po": {"Vzz_1e21_V_per_m2": 0.0}, "F": {"Vzz_1e21_V_per_m2": 15.8, "asymmetry": 0.0, "Vzz_axis": "along ⟨100⟩ (along its bonds to Ag and Po)"}}}, "ground_state": {"method": "r²SCAN", "program": "dft", "energy_above_hull_meV_per_atom": 60, "magnetic_order": "none"}, "notes_on_the_results": {"notes": ["Among the atoms of F, Vzz lies along 3 different directions.", "By Löwdin's projections, F's p orbital along the axis of Vzz holds 1.72 electrons, and the two across it 1.96 each on average. These counts move charge from anions to cations, so they compare only between sites with like neighbours, and to about 0.03 electron. In our tests such counts followed large changes of a gradient, but not always those of about 10%.", "The remaining notes are on the crystal's structure and ground state.", "The crystal's relaxation moved far from the starting structure.", "The crystal's relaxation began in space group P-1 with 8 atoms in the primitive cell, and ended within 0.03 Å of the higher symmetry of space group Fm-3m.", "In our runs, under 1% of the halogen-rich crystals that began from a measured structure were metals without moments. So the real crystal may distort, split its valences or take moments, and have a gap, though HSE06 seldom opened one in such a metal's own structure."]}, "run_times": {"this_property": ["r²SCAN single point with electric field gradients, 2 runs (8 atoms): 42 s (11×11×11 k-mesh) and 72 s (14×14×14 k-mesh) on 16 vCPUs (Intel Xeon).", "r²SCAN single point (8 atoms, 8×8×8 k-mesh): 20 s on 16 vCPUs (Intel Xeon).", "Together these used 36 vCPU-minutes."]}}